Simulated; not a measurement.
{"formula": "Ba2YSe3", "space_group": "C2/m", "property": "plasma frequency and Fermi velocity", "method": {"name": "r²SCAN+rVV10", "program": "The DFT code and BoltzTraP2 26.3.1", "known_error": "In our tests on 28 metals, its plasma frequencies missed the measured ones by 13% in the median and were mostly too high, most of all in the magnets Fe and FeSn, at 1.7 and 2.6 times the measured."}, "notes": ["BoltzTraP2 interpolated the bands from 165 irreducible k-points. The sums over the Fermi surface are at 300 K, without spin–orbit coupling. The plasma frequency is Drude's, unscreened. All electrons are taken to have one mean free path λ, which isn't calculated. Correlations that make electrons heavier are left out."], "values": {"plasma_frequency_eV": 3.17, "rms_fermi_velocity_1e5_m_per_s": 6.24, "resistivity_times_mean_free_path_1e-16_ohm_m2": 31.0, "lowest_plasma_frequency_eV": 3.01, "highest_plasma_frequency_eV": 3.26, "resistivity_times_mean_free_path_along_best_axis_1e-16_ohm_m2": 29.5, "resistivity_times_mean_free_path_along_worst_axis_1e-16_ohm_m2": 34.0}, "structure": {"cell": {"a": 7.63, "b": 13.204, "c": 7.781, "beta": 109.17}, "sites": [["Ba", "2a", 0, 0, 0], ["Ba", "2d", 0, 0.5, 0.5], ["Ba", "4g", 0, 0.3402, 0], ["Y", "4h", 0, 0.1678, 0.5], ["Se", "4i", 0.2155, 0, 0.7176], ["Se", "8j", 0.2463, 0.1786, 0.2759]], "relaxed_in": "r²SCAN+rVV10", "starting_structure": "a guess, made by putting other elements into a known structure and scaling its cell"}, "ground_state": {"method": "r²SCAN+rVV10", "program": "dft", "energy_above_hull_meV_per_atom": 34, "magnetic_order": "none"}, "notes_on_the_results": {"notes": ["The plasma frequency is 3.26 eV along b, 3.25 at 13° from [10−1] and 3.01 at 12° from [101], with a root mean square of 3.17. On their own k-mesh, these sums have 0.31 states per eV and atom at the Fermi level.", "The resistivity times λ is 29.5 × 10⁻¹⁶ Ω m² along b, 30.0 at 16° from a and 34.0 at 16° from the normal to the ab plane, with a harmonic mean of 31.0."]}, "run_times": {"this_property": ["r²SCAN+rVV10 single point with band energies, 3 runs (12 atoms, 5×5×5 k-mesh): from 15 s (bands at 68 k-points) to 27 s (bands at 320 k-points) on 16 vCPUs (AMD EPYC), summing to 61 s.", "BoltzTraP2, band interpolation and Boltzmann transport, 2 runs (12 atoms): 4 s (6 bands, 68 irreducible k-points) and 4 s (5 bands, 165 irreducible k-points) on 4 vCPUs (AMD EPYC).", "Together these used 17 vCPU-minutes."]}}